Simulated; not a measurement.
{"property": "local vibrational modes of a defect", "host": "monoclinic ZrO₂", "formula": "ZrO2", "defect": "S on a site of O", "symbol": "S_O", "charge": "+2", "space_group_of_the_host": "P2_1/c", "series": ["Local modes of an atom on a site of O in monoclinic ZrO₂", "Local modes of S_O in monoclinic ZrO₂, by charge", "Local modes of S_O(+2) across hosts"], "method": "Every value is calculated by DFT, and not measured, in the plane-wave PAW program VASP 6.6.1, and is in the meta-GGA r²SCAN unless it's under another method's name. The cell has 72 sites, on the lattice of r²SCAN in our DFT code, with one mean-value k-point, a cutoff of 500 eV and the PAW files O_GW_new, S_GW and Zr_sv_GW. Its charge has a uniform background, and its forces no correction for that. Each run began with a rough one in PBEsol, from neutral atoms, whose mismatch in charge can set off a BRMIX warning there. The form and spin that it starts from were the lowest at this charge in HSE06, in a search of many sites, shapes and spins in our DFT code, in which this charge is stable for some Fermi levels. That leaves out states whose carrier spreads into the host's bands. Such a search misses a lower form in about 4% of cases. r²SCAN relaxed that start, and moved the light atom (S#1) by ±0.02 Å along three axes. The other force constants began as the perfect supercell's in r²SCAN, with guessed springs for new bonds. Those that a local mode needs were then calculated, by further moves along it, until at least 95% of it lay along calculated moves. That analysis is by our own code. To compare methods, the screened hybrid HSE06 and the GGAs PBEsol and RPBE were each set to relax the defect in that cell, and to move one light atom there along its stiffest axis. All keep that one lattice. Each method's own would change its values. There is no dispersion term, spin–orbit coupling, temperature or zero-point expansion of the lattice.", "lab_check": "For modes of heavier atoms, r²SCAN passed a check against 45 measured lines in semiconductors, with none in an oxide. It found no mode for one. Its harmonic values of the rest were 2.0% off on average and 9% at worst, and its changes between defects in one host were 8% off, with the right sign in 269 of the 270 that were over 3%. HSE06 was about 2% off, and PBEsol and RPBE 3 to 4% too low. Over both H and heavier atoms, 45 isotope shifts were 4.6% off. Most of the measured lines were read in abstracts, reviews and tables, and no mode in a gap of the host's bands was among them.", "known_error": "In 95 defects in oxides, nitrides and other crystals with wide gaps, a cell of about twice this size changed local modes by 0.5% on average and 2.6% at most, but for one that relaxed otherwise. A 2×2×2 k-mesh changed those of about 120 defects by 0.2% on average and 3% at most. Harder PAW files at 950 eV changed 115 defects' modes by 0.5% on average and 7% at most. Moving every atom changed three defects' by at most 0.2%. A mode near a band's edge can count as local in one cell and not in another, and one can be missed if it's weakly localised, above all in a gap, or if it lies mostly on a displaced neighbour. Under 1,000 cm⁻¹ HSE06's values, which come from its forces, are now and then rough. ", "definitions": "A local mode here lies outside the perfect crystal's phonon bands (over 1% above their top, or in a gap and 2.5% clear of them), and has at least 30% of its kinetic energy on the light atoms and their neighbours. The defect's other atoms may have modes of their own, which are given apart, and only where they were calculated and lie over 2% above the bands. The point group is that of the atoms within about 3 Å of the defect, to 0.05 Å. Modes that it makes degenerate are given as one, at their mean, since the cell's shape and its k-points can split them, and can lower the point group too. Wavenumbers are harmonic unless they're called anharmonic, and are for each element's commonest isotope. Whether a mode shows in infrared absorption or Raman scattering isn't calculated. A light atom's force constants and own wavenumbers are with every other atom held, along its three principal axes, and aren't lines of a spectrum. Its quartiles are those of the wavenumbers among which its kinetic energy along that axis is shared once all atoms move. Inside the host's bands these are rough, since they rest mostly on the perfect crystal's force constants, and are no sharp lines. A small v is a vacancy.", "structure_in_r²SCAN": {"shape": "One S lies between the sites, with 1 O at 1.70 Å and 3 Zr at 2.51 to 2.59 Å. A 3-fold site of O is empty, 1.38 Å from the S.", "point_group": "C1", "atoms_Å": {"S#1": "0.000 0.000 0.000", "O#2": "0.127 -1.189 -1.210", "Zr#3": "1.138 -2.154 0.595", "Zr#4": "-2.212 0.762 0.989", "Zr#5": "1.512 0.370 -2.073"}, "largest_force_left_eV/Å": 0.007}, "electrons_in_r²SCAN": {"net_spin_μB": 0, "least_gap_within_one_spin_at_the_k_point_eV": 3.28, "energies_of_other_net_spins_above_it_unrelaxed_eV": {"2 μB": 2.89}}, "top_of_the_host's_phonon_bands_in_r²SCAN": "806 cm⁻¹, from the force constants of a perfect cell of 144 sites. Those lack the long-range field of the longest longitudinal optical waves, which may lie higher, or in a gap. Without that field a gap among the optical bands can also close, and a mode in it then isn't listed.", "local_modes": "In r²SCAN none was found about S#1, whose motion is shared among the host's own modes, or only weakly localised.", "light_atoms_in_r²SCAN": [{"atom": "S#1", "neighbours_Å": {"O#2": 1.701, "Zr#3": 2.507, "Zr#4": 2.54, "Zr#5": 2.592}, "principal_axes": [{"axis": "-0.47 0.62 0.62", "force_constant_eV/Å²": 25.7, "own_wavenumber_cm⁻¹": 467, "quartiles_cm⁻¹": [230, 420, 560]}, {"axis": "0.83 0.56 0.06", "force_constant_eV/Å²": 14.5, "own_wavenumber_cm⁻¹": 352, "quartiles_cm⁻¹": [240, 330, 410]}, {"axis": "0.31 -0.54 0.78", "force_constant_eV/Å²": 9.36, "own_wavenumber_cm⁻¹": 282, "quartiles_cm⁻¹": [150, 260, 330]}]}], "own_wavenumber_of_S#1_along_its_stiffest_axis": {"by_method_cm⁻¹": {"r²SCAN": 467, "HSE06": 488, "PBEsol": 448, "RPBE": 444}, "methods'_range_as_%_of_their_mean": 9.6}, "bonds_by_method_Å": {"S#1–O#2": {"r²SCAN": 1.701, "HSE06": 1.681, "PBEsol": 1.712, "RPBE": 1.725}}, "host_crystal": {"primitive_cell_Å": ["5.1534 0.0000 -0.0098", "0.0000 5.2249 0.0000", "-0.8617 0.0000 5.2606"], "supercell_matrices": {"72 sites": [[-1, 1, 1], [-1, -1, 1], [1, 0, 2]]}}, "run_times": ["r²SCAN relaxation, force constants and local modes, in VASP, in the small cell (72 atoms): 1,766 s on 16 vCPUs (AMD EPYC).", "HSE06 relaxation and displacements, in VASP, in the small cell (72 atoms): 2,435 s on 32 vCPUs (Intel Xeon).", "PBEsol relaxation and displacements, in VASP, in the small cell (72 atoms): 389 s on 16 vCPUs (AMD EPYC).", "RPBE relaxation and displacements, in VASP, in the small cell (72 atoms): 506 s on 16 vCPUs (AMD EPYC).", "r²SCAN single point at another spin, in VASP, in the small cell (72 atoms): 350 s on 16 vCPUs (AMD EPYC)."]}